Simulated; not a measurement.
{"reaction": "Ir(Me-amd)(CO)2 + CH4 → IrH(Me-amd)(CH3)(CO)2", "what": "Oxidative addition in the gas: the metal inserts into the C–H bond of CH4.", "abbreviations": {"Me-amd": "N,N'-dimethylacetamidinate, C4H9N2"}, "about": "One reaction of two uncharged molecules in the gas. The first is a precursor for atomic layer or chemical vapour deposition, a fragment of one or the product of its earlier exchanges, and the other a co-reactant, etchant, by-product or radical that it may meet. Such reactions run where doses overlap, and are only analogues of those on a surface. The reaction was listed by rule, so the same pair may react faster in another way, and its molecules may never have been made. Each is taken as a monomer, though some, such as BH3 and many of Al's, dimerise. Formulas show which atoms are joined, and no multiple bonds.", "method": {"program": "PySCF 2.15.1, in Gaussian basis sets with density fitting. Elements beyond Kr have scalar-relativistic core potentials, and lighter ones no relativity.", "search": "The learned potential OrbMol-v2 searched each molecule's shapes, conformers and spins. It sought the path from random guesses with the bonds half made, and by drawing the free molecules together, and followed each saddle down on both sides. Isomers of one complex are taken to interconvert freely.", "structures": "The lowest few forms of each molecule and the lowest path's saddles were relaxed in ωB97X-D3(BJ), in def2-TZVP with def2-SVP on C and H. So were that path's intermediates, and the reactants' complex and the deepest one where the potential binds them by over 34 kJ/mol, in one whole spin. That functional also gave the harmonic vibrations (by finite differences), the dipoles, the Mayer bond orders and the Hirshfeld charges, whose free atoms are spherical, spin-restricted Hartree–Fock ones.", "energies": "Single points on those structures in def2-TZVPD, with no counterpoise correction. ωB97M-V is the main method, and each molecule has the spin that is lowest in it. Open shells are unrestricted, and so is a singlet saddle, pair's complex or molecule with a partly filled d shell, where ωB97X-D3(BJ) finds that lower. Those states were tested for stability only in that functional, from which the others start. The d⁰ molecules of Cr, Ru and Os were tested too, unless a doubt says otherwise, but are taken as open shells only where all four functionals prefer that by 8 kJ/mol or more, since exact exchange favours it. Other singlet molecules are restricted and untested. r²SCAN has no exact exchange, and usually puts barriers too low. Spin–orbit coupling is left out, but for the levels of free O, OH and halogen atoms, which are from separate first-order PBE0 runs in our DFT code.", "thermal_terms": "Ideal gases at 1 bar, of rigid rotors with unscaled harmonic vibrations, each in one conformer. The entropy of modes under about 100 cm⁻¹ is damped by Grimme's formula. All the methods share these terms.", "rates": "Transition-state theory from the free reactants over each saddle, with Eckart's tunnelling. That is in series with their meeting, as hard spheres 5 Å across, and with the products' parting, by detailed balance with such a meeting (or for a single product, with its falling apart at kT/h). They're forward rates, in the limit of high pressure, with any complex in a steady state. An error of 10 kJ/mol changes one eightfold at 300 °C. The shared entropies' error can be tenfold too, and isn't in the spread."}, "known_errors": ["Against measurements on small molecules, ωB97M-V missed three of our five marks. Its reaction enthalpies are off by 7 kJ/mol on average (8%) in 27 cases with no transition metal, which passed, and by 20 (24%) in 14 with one, which missed. Its 16 rates of abstraction are off threefold on average, which passed. Its 12 other rates are off twentyfold, and their changes between like cases by 106%, which missed. The worst are its only two of transition metals: Ti(NMe2)4 with NH3 is ten million times too slow, for no known reason, and Fe(CO)4 with H2, which changes spin, 20,000 times too fast. Its 20 activation energies are off by 7 kJ/mol (42%), which missed. In that order CCSD(T), which lacks that Ti case, is off by 6%, 16%, elevenfold, eightfold and 21%. Four more cases have no calculated rate. Nearly all the rates are of silanes and germanes, and none is of Mo, W, Ru, Rh or Ir, nor of an exchange between centres, a silylation, an addition to an oxo or a transfer of O.", "In 47 random cases with a rate, most of them small, a separate search from other random starts gave one over ten times higher in 1 (2%), by 300,000 times, and over ten times lower in 2.", "DFT refines only the potential's lowest saddle for a stage, unless that fails. "], "molecules": {"Ir(Me-amd)(CO)2": {"spin": "singlet", "charges_e": ["Ir +0.06"], "dipole_D": 4.9, "symmetry_number": 1}, "CH4": {"spin": "singlet", "reacting_bonds": ["C–H 1.10 Å, order 1.00"], "dipole_D": 0.0, "symmetry_number": 12}, "IrH(Me-amd)(CH3)(CO)2": {"spin": "singlet", "reacting_bonds": ["Ir–C 2.12 Å, order 0.87", "Ir–H 1.59 Å, order 0.88"], "charges_e": ["Ir +0.19"], "dipole_D": 3.46, "symmetry_number": 1}}, "the_parted_bond_in_the_product": "C–H 2.57 Å, order 0.04", "reaction_enthalpy_at_298_K_kJ_mol": {"ωB97M-V": 36.4, "PW6B95-D3(BJ)": 56.1, "PBE0-D3(BJ)": 43.0, "r²SCAN-D4": 40.3, "range": "19.7 kJ/mol, 45% of their mean size", "signs": "agree"}, "of_which_zero_point_kJ_mol": 3.4, "reaction_entropy_at_298_K_J_mol_K": -141.5, "ωB97M-V_reaction_free_energy_at_1_bar_kJ_mol": {"100 °C": 89.4, "200 °C": 103.5, "300 °C": 117.5, "400 °C": 131.2}, "paths": [{"whole_spin": "singlet", "tries": 144, "path": "The lowest found. A lower one may exist.", "stages": [{"saddle_between": "the reactants' complex and the product, by descents on the potential, whose saddle is like this one", "imaginary_mode_cm-1": "962i", "enthalpy_over_the_free_reactants_at_298_K_kJ_mol": {"ωB97M-V": 147.4, "PW6B95-D3(BJ)": 160.3, "PBE0-D3(BJ)": 144.2, "r²SCAN-D4": 140.3, "range": "20.0 kJ/mol, 14% of their mean size", "signs": "agree"}, "of_which_zero_point_kJ_mol": -3.5, "entropy_at_298_K_J_mol_K": -130.9, "parting": ["C–H 1.44 Å, order 0.46"], "forming": ["Ir–C 2.26 Å, order 0.51", "Ir–H 1.64 Å, order 0.56"], "charge_on_the_first_reactants_atoms_e": -0.01, "structure_Å": "Ir 0.00 0.00 0.00; C -1.86 -1.24 2.71; H -2.55 -0.46 3.10; H -1.57 -1.89 3.55; H -2.44 -1.86 2.00; N -0.73 -0.67 2.02; C 0.35 -0.21 2.60; C 0.63 -0.16 4.08; H 1.60 -0.63 4.30; H -0.15 -0.68 4.65; H 0.68 0.88 4.42; N 1.21 0.26 1.68; C 2.40 1.01 1.95; H 2.20 2.10 2.05; H 2.90 0.68 2.88; H 3.11 0.88 1.13; C -1.18 -0.34 -1.41; O -1.90 -0.56 -2.28; C -0.17 1.86 -0.21; O -0.21 3.00 -0.34; C 0.95 -2.04 -0.18; H 1.56 -2.12 0.72; H 1.17 -0.78 -0.85; H 0.04 -2.64 -0.08; H 1.51 -2.45 -1.03"}]}], "rates": {"°C": [100, 200, 300, 400], "log10_rate_constant_cm3_per_molecule_and_s": {"ωB97M-V": [-33.6, -29.2, -26.3, -24.2], "PW6B95-D3(BJ)": [-35.4, -30.6, -27.5, -25.2], "PBE0-D3(BJ)": [-33.2, -28.9, -26.0, -23.9], "r²SCAN-D4": [-32.6, -28.4, -25.6, -23.6], "range": [2.8, 2.2, 1.9, 1.6]}, "ωB97M-V_log10_chance_per_collision": [-24.4, -20.0, -17.1, -15.1], "ωB97M-V_limited_at_300_°C_by": "a saddle", "ωB97M-V_tunnelling_factor_at_the_highest_saddle": [1.9, 1.5, 1.3, 1.2]}, "doubts": ["A single product has to lose its energy in collisions, so at a reactor's low pressure the rate can be far lower, or the product may fall apart in another way."], "run_times": ["search over shapes, conformers and spins, with the learned potential OrbMol-v2, 2 runs (5 to 20 atoms): 9 to 117 s each on 4 vCPUs (AMD EPYC, Intel Xeon).", "ωB97X-D3(BJ) relaxations and vibrations, and single points in four functionals, in PySCF, 2 runs (20 to 25 atoms): 1,633 to 3,228 s each on 16 vCPUs (AMD EPYC).", "ωB97X-D3(BJ) relaxations and vibrations, and single points in four functionals, in PySCF (5 atoms): 15 s on 4 vCPUs (AMD EPYC).", "search over shapes, conformers and spins, with the learned potential OrbMol-v2 (25 atoms): 178 s on 16 vCPUs (AMD EPYC).", "search for a reaction's path, with the learned potential OrbMol-v2, 2 runs (25 atoms): 624 to 1,588 s each on 16 vCPUs (AMD EPYC, Intel Xeon).", "ωB97X-D3(BJ) saddle search and vibrations, and single points in four functionals, in PySCF (25 atoms): 2,177 s on 16 vCPUs (AMD EPYC)."]}